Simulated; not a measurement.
{"material": "R-3m Bi₂Te₃(0001) on F-43m BeTe(110)", "family": "junctions of semiconductors and insulators", "design": {"substrate": "BeTe", "film": "Bi2Te3", "fit": 1}, "method": "One abrupt interface between two stoichiometric slabs in vacuum, at 0 K, with the film strained to the substrate. Indices are on the axes of each space group's standard setting. Each crystal was relaxed beforehand in r²SCAN+rVV10 in VASP. The learned potential PET-MAD ranked its faces and endings, and with D3 chose the arrangement, and but for magnetic metals and some other magnets set the film's thinning and inner displacements and each slab's far face, which DFT holds as they are. r²SCAN+rVV10 in our DFT code (PAW, 480 eV, dipole correction) relaxed up to 6 Å on each side of the interface, and the same atoms of each slab alone, for up to three pairs of endings. The values are those of the pair with the highest work of separation less the cost of its two cuts, which is the potential's less what the bare slabs gain in DFT. Band edges are those of the unstrained bulk crystals in HSE06, plus any spin–orbit shift, lined up by the atoms' potentials in each slab's middle, and followed to the interface along any field there. The spin–orbit shifts of Bi₂Te₃ are HSE06's own, on that build. They're how far the whole zone's edges move, against the mean potential, when the coupling is turned on. The spin–orbit shifts of BeTe are from r²SCAN in VASP.", "check_against_measurements": {"summary": "The valence offsets were compared with published measurements on 103 pairs, whatever face was measured, and the conduction offsets on 40, many of them derived from measured gaps. They were 0.91 and 0.93 eV off (root mean square). Half of the valence offsets were within 0.38 eV, but 19 missed by over 1 eV, and the worst by 3.9 eV. Sorted afterwards, those with a face that is said to be made neutral by a partly filled plane, or with a warning of a field, did no better than predicting no change, and those with a gap of over 6 eV were about 1.2 eV off. The work and the dipole are unchecked. About a fifth of the library was added after this comparison: most of its magnets, ordered alloys and semimetals, every crystal of over 24 atoms, and those with Pr, Nd or a noble gas.", "properties": {"valence offset": {"bar": "missed, with a mean error in a change of 0.92 eV, against a bar of 0.35 and 1.76 for predicting no change", "least_change_taken_as_resolved": "0.95 eV"}, "conduction offset": {"bar": "missed, with a mean error in a change of 0.70 eV, against a bar of 0.35 and 1.42 for predicting no change", "least_change_taken_as_resolved": "0.95 eV"}}}, "known_limit": "Our DFT code often warns that a k-mesh, which is shifted off Γ, lacks the crystal's symmetry. For 107 bulk crystals with that warning, the HSE06 gaps were within 0.1 eV of VASP's. Its effect on the slabs is untested.", "warnings": ["Nothing tests how far the two crystals would react in time, or whether this interface could be grown. Other faces, endings or oxygen contents can give very different values."], "caution": "Some of these results are doubtful; see the notes after them.", "substrate": {"formula": "BeTe", "space_group": "F-43m", "lattice_lengths_A": [5.645, 5.645, 5.645], "face": "(110)", "cells_in_the_ending": 1, "outer_planes_before_relaxing": "BeTe, BeTe at 2.0 Å", "on_the_relaxed_bare_face": "each element's outermost atom lies at a depth of 0.0 Å for Te and 0.6 Å for Be", "hse06_gap_eV": 2.38, "r2scan_rvv10_gap_without_spin_orbit_coupling_eV": 2.3, "spin_orbit_coupling_included": true, "bare_ionisation_energy_eV": 5.42, "bare_electron_affinity_eV": 3.03}, "film": {"formula": "Bi2Te3", "space_group": "R-3m", "lattice_lengths_A": [4.393, 4.393, 31.582], "face": "(0001)", "cells_in_the_ending": 1, "outer_planes_before_relaxing": "Te, Bi at 1.7 Å", "on_the_relaxed_bare_face": "each element's outermost atom lies at a depth of 0.0 Å for Te and 1.6 Å for Bi", "note": "The lattice lengths are the unstrained crystal's, and the bare levels the strained film's.", "hse06_gap_eV": 0.08, "r2scan_rvv10_gap_without_spin_orbit_coupling_eV": 0.72, "spin_orbit_coupling_included": true, "bare_ionisation_energy_eV": 5.45, "bare_electron_affinity_eV": 5.37}, "fit": "5 cells of Bi₂Te₃(0001) on 4 of BeTe(110), with [10-10] along [1-10], in 90.1 Å² and 155 atoms; the film is strained by +4.9% and +2.8% in the plane and −5.2% along its normal", "values": {"valence_offset_eV": 0.06, "conduction_offset_eV": -2.24, "work_of_separation_J_per_m2": 0.22, "shortest_distance_across_A": 3.78, "interface_dipole_eV": 0.09, "alignment": "between types I and II, as the two valence edges are nearly level"}, "standard_errors": {}, "definitions": {"valence_offset_eV": "The film's valence edge less the substrate's.", "conduction_offset_eV": "The film's conduction edge less the substrate's.", "work_of_separation_J_per_m2": "The energy to part the interface into two relaxed slabs, with the film still strained.", "shortest_distance_across_A": "The shortest distance between an atom of the substrate and one of the film.", "interface_dipole_eV": "How far joining raises the film's levels against the substrate's, from where a common vacuum level puts them."}, "search": ["the learned potential PET-MAD, with D3's dispersion, relaxed 32 placings, and has a work of separation of 0.21 J/m² for this one", "BeTe ends, before relaxing and in one cell of its face, in BeTe, BeTe at 2.0 Å", "Bi₂Te₃ ends, before relaxing and in one cell of its face, in Te, Bi at 1.7 Å"], "other_endings": [], "bonding": "shortest distance across 3.78 Å (Te–Be, the film's atom first); contacts within 1.17 times their covalent radii and 0.7 Å of both atoms' shortest: none", "structure": {"cell_A": [[-7.983, 0.0, 0.0], [-3.992, -11.29, 0.0], [0.0, 0.0, 64.0]], "symbols": "Be Te Be Te Be Te Be Te Be Te Be Te Be Te Be Te Be Te Be Te Be Te Be Te Be Te Be Te Be Te Be Te Be Te Be Te Be Te Be Te Be Te Be Te Be Te Be Te Be Te Be Te Be Te Be Te Be Te Be Te Be Te Be Te Be Te Be Te Be Te Be Te Be Te Be Te Be Te Be Te Te Bi Te Bi Te Te Bi Te Bi Te Te Bi Te Bi Te Te Bi Te Bi Te Te Bi Te Bi Te Te Bi Te Bi Te Te Bi Te Bi Te Te Bi Te Bi Te Te Bi Te Bi Te Te Bi Te Bi Te Te Bi Te Bi Te Te Bi Te Bi Te Te Bi Te Bi Te Te Bi Te Bi Te Te Bi Te Bi Te", "substrate_atoms": 80, "positions_from_the_learned_potential_A": [[-5.98, -3.23, 8.35], [-7.98, -4.34, 7.71], [-7.98, -5.63, 9.79], [-5.98, -1.41, 9.87], [-5.99, -2.83, 11.86], [-7.98, -4.25, 11.84], [-7.98, -5.64, 13.83], [-5.99, -1.41, 13.83], [-5.99, -2.82, 15.83], [-7.98, -4.23, 15.83], [-7.98, -5.64, 17.82], [-5.99, -1.41, 17.82], [-5.99, -2.82, 19.82], [-7.98, -4.23, 19.82], [-7.99, -5.65, 21.79], [-5.99, -1.42, 21.82], [-5.99, -2.82, 23.85], [-7.99, -4.23, 23.79], [-7.99, -6.02, 25.34], [-5.99, -1.52, 25.92], [-1.99, -3.23, 8.35], [-3.99, -4.34, 7.71], [-3.99, -5.63, 9.79], [-1.99, -1.41, 9.87], [-1.99, -2.83, 11.86], [-3.99, -4.25, 11.84], [-3.99, -5.64, 13.83], [-2.0, -1.41, 13.83], [-2.0, -2.82, 15.83], [-3.99, -4.23, 15.83], [-3.99, -5.64, 17.82], [-2.0, -1.41, 17.82], [-2.0, -2.82, 19.82], [-3.99, -4.23, 19.82], [-3.99, -5.65, 21.79], [-2.0, -1.42, 21.82], [-2.01, -2.82, 23.85], [-4.0, -4.24, 23.79], [-4.0, -6.05, 25.32], [-2.0, -1.52, 25.92], [-5.98, -8.88, 8.35], [-7.98, -9.99, 7.71], [-7.98, -11.28, 9.79], [-5.98, -7.05, 9.87], [-5.99, -8.48, 11.86], [-7.98, -9.89, 11.84], [-3.99, 0.0, 13.83], [-5.99, -7.06, 13.83], [-5.99, -8.47, 15.83], [-7.98, -9.88, 15.83], [-3.99, 0.0, 17.82], [-5.99, -7.06, 17.82], [-5.99, -8.47, 19.82], [-7.98, -9.88, 19.82], [-3.99, -0.01, 21.79], [-5.99, -7.06, 21.82], [-6.0, -8.46, 23.84], [-7.99, -9.88, 23.79], [-4.0, -0.39, 25.33], [-6.0, -7.17, 25.91], [-9.97, -8.88, 8.35], [-3.99, -9.99, 7.71], [-3.99, -11.28, 9.79], [-9.98, -7.05, 9.87], [-9.98, -8.48, 11.86], [-3.99, -9.89, 11.84], [0.0, 0.0, 13.83], [-9.98, -7.06, 13.83], [-9.98, -8.47, 15.83], [-3.99, -9.88, 15.83], [-7.98, 0.0, 17.82], [-9.98, -7.06, 17.82], [-9.98, -8.47, 19.82], [-3.99, -9.88, 19.82], [-7.99, -0.01, 21.8], [-9.98, -7.07, 21.82], [-9.98, -8.46, 23.85], [-4.0, -9.87, 23.79], [-7.99, -0.39, 25.33], [-9.98, -7.17, 25.92], [-5.23, -0.36, 56.29], [-6.58, -2.62, 54.67], [-7.93, -0.36, 52.67], [-5.3, -0.36, 50.72], [-6.64, -2.62, 49.1], [-7.94, -0.36, 46.26], [-1.29, -2.62, 44.64], [-6.62, -2.62, 42.69], [-7.96, -0.36, 40.74], [-1.32, -2.62, 39.12], [-6.6, -2.62, 36.28], [-7.95, -0.36, 34.66], [-5.32, -0.38, 32.71], [-6.65, -2.64, 30.7], [-8.01, -0.3, 29.14], [-1.24, -2.62, 56.29], [-2.59, -4.87, 54.67], [-3.94, -2.62, 52.67], [-1.31, -2.62, 50.72], [-2.65, -4.88, 49.1], [-3.94, -2.62, 46.26], [-5.29, -4.88, 44.64], [-2.63, -4.88, 42.69], [-3.97, -2.62, 40.74], [-5.31, -4.88, 39.12], [-2.61, -4.88, 36.28], [-3.96, -2.62, 34.66], [-1.32, -2.61, 32.72], [-2.64, -4.86, 30.75], [-4.02, -2.67, 29.13], [-9.22, -7.14, 56.29], [-10.57, -9.39, 54.67], [-3.94, -7.13, 52.67], [-9.29, -7.13, 50.72], [-10.63, -9.39, 49.1], [-3.94, -7.14, 46.26], [-5.29, -9.39, 44.64], [-10.61, -9.4, 42.69], [-3.97, -7.13, 40.74], [-5.31, -9.39, 39.12], [-10.6, -9.4, 36.28], [-3.96, -7.14, 34.66], [-9.3, -7.13, 32.74], [-10.62, -9.39, 30.74], [-4.02, -7.13, 29.2], [-5.23, -4.88, 56.29], [-6.58, -7.13, 54.67], [-7.93, -4.88, 52.67], [-5.3, -4.88, 50.72], [-6.64, -7.14, 49.1], [-7.94, -4.88, 46.26], [-9.28, -7.14, 44.64], [-6.62, -7.14, 42.69], [-7.96, -4.88, 40.74], [-9.3, -7.14, 39.12], [-6.6, -7.14, 36.28], [-7.95, -4.88, 34.66], [-5.33, -4.88, 32.69], [-6.68, -7.14, 30.7], [-8.02, -4.86, 29.06], [-5.23, -9.39, 56.29], [-2.59, -0.36, 54.67], [-7.93, -9.39, 52.67], [-5.3, -9.39, 50.72], [-2.65, -0.36, 49.1], [-7.94, -9.4, 46.26], [-5.29, -0.36, 44.64], [-2.63, -0.36, 42.69], [-7.96, -9.39, 40.74], [-5.31, -0.36, 39.12], [-2.61, -0.36, 36.28], [-7.95, -9.39, 34.66], [-5.33, -9.39, 32.69], [-2.68, -0.35, 30.71], [-8.02, -9.42, 29.05]], "relaxed_positions_A": [[-5.98, -3.23, 8.35], [-7.98, -4.34, 7.71], [-7.98, -5.63, 9.79], [-5.98, -1.41, 9.87], [-5.99, -2.83, 11.86], [-7.98, -4.25, 11.84], [-7.98, -5.64, 13.83], [-5.99, -1.41, 13.83], [-5.99, -2.82, 15.83], [-7.98, -4.23, 15.83], [-7.98, -5.64, 17.82], [-5.99, -1.41, 17.82], [-5.99, -2.82, 19.82], [-7.98, -4.23, 19.82], [-7.98, -5.65, 21.8], [-5.99, -1.42, 21.82], [-5.99, -2.81, 23.85], [-7.98, -4.22, 23.8], [-7.99, -6.0, 25.37], [-5.99, -1.52, 25.93], [-1.99, -3.23, 8.35], [-3.99, -4.34, 7.71], [-3.99, -5.63, 9.79], [-1.99, -1.41, 9.87], [-1.99, -2.83, 11.86], [-3.99, -4.25, 11.84], [-3.99, -5.64, 13.83], [-2.0, -1.41, 13.83], [-2.0, -2.82, 15.83], [-3.99, -4.23, 15.83], [-3.99, -5.64, 17.82], [-2.0, -1.41, 17.82], [-2.0, -2.82, 19.82], [-3.99, -4.23, 19.82], [-3.99, -5.65, 21.8], [-2.0, -1.42, 21.82], [-2.0, -2.81, 23.85], [-3.99, -4.23, 23.8], [-3.99, -6.03, 25.34], [-2.0, -1.52, 25.93], [-5.98, -8.88, 8.35], [-7.98, -9.99, 7.71], [-7.98, -11.28, 9.79], [-5.98, -7.05, 9.87], [-5.99, -8.48, 11.86], [-7.98, -9.89, 11.84], [-3.99, 0.0, 13.83], [-5.99, -7.06, 13.83], [-5.99, -8.47, 15.83], [-7.98, -9.88, 15.83], [-3.99, 0.0, 17.82], [-5.99, -7.06, 17.82], [-5.99, -8.47, 19.82], [-7.98, -9.88, 19.82], [-3.99, -0.01, 21.8], [-5.99, -7.07, 21.82], [-5.99, -8.46, 23.85], [-7.98, -9.87, 23.8], [-3.99, -0.38, 25.35], [-6.0, -7.17, 25.93], [-9.97, -8.88, 8.35], [-3.99, -9.99, 7.71], [-3.99, -11.28, 9.79], [-9.98, -7.05, 9.87], [-9.98, -8.48, 11.86], [-3.99, -9.89, 11.84], [0.0, 0.0, 13.83], [-9.98, -7.06, 13.83], [-9.98, -8.47, 15.83], [-3.99, -9.88, 15.83], [-7.98, 0.0, 17.82], [-9.98, -7.06, 17.82], [-9.98, -8.47, 19.82], [-3.99, -9.88, 19.82], [-7.98, -0.01, 21.8], [-9.98, -7.07, 21.82], [-9.98, -8.46, 23.85], [-3.99, -9.87, 23.8], [-7.99, -0.37, 25.35], [-9.97, -7.16, 25.93], [-5.24, -0.36, 56.32], [-6.59, -2.61, 54.7], [-7.94, -0.36, 52.7], [-5.31, -0.36, 50.75], [-6.66, -2.62, 49.13], [-7.95, -0.36, 46.29], [-1.31, -2.62, 44.67], [-6.64, -2.62, 42.72], [-7.98, -0.36, 40.77], [-1.33, -2.62, 39.15], [-6.62, -2.62, 36.31], [-7.96, -0.36, 34.69], [-5.32, -0.38, 32.71], [-6.65, -2.63, 30.72], [-8.01, -0.31, 29.14], [-1.25, -2.62, 56.32], [-2.6, -4.87, 54.7], [-3.95, -2.62, 52.7], [-1.32, -2.61, 50.75], [-2.66, -4.88, 49.13], [-3.96, -2.62, 46.29], [-5.3, -4.87, 44.67], [-2.64, -4.88, 42.72], [-3.98, -2.61, 40.77], [-5.33, -4.88, 39.15], [-2.63, -4.88, 36.31], [-3.97, -2.62, 34.69], [-1.32, -2.61, 32.72], [-2.65, -4.87, 30.77], [-4.01, -2.67, 29.13], [-9.24, -7.13, 56.32], [-10.58, -9.39, 54.7], [-3.95, -7.13, 52.7], [-9.31, -7.13, 50.75], [-10.65, -9.39, 49.13], [-3.96, -7.14, 46.29], [-5.3, -9.39, 44.67], [-10.63, -9.39, 42.72], [-3.98, -7.13, 40.77], [-5.33, -9.39, 39.15], [-10.61, -9.39, 36.31], [-3.97, -7.13, 34.69], [-9.3, -7.14, 32.74], [-10.63, -9.4, 30.76], [-4.01, -7.13, 29.19], [-5.24, -4.87, 56.32], [-6.59, -7.13, 54.7], [-7.94, -4.87, 52.7], [-5.31, -4.87, 50.75], [-6.66, -7.13, 49.13], [-7.95, -4.88, 46.29], [-9.29, -7.13, 44.67], [-6.64, -7.13, 42.72], [-7.98, -4.87, 40.77], [-9.32, -7.13, 39.15], [-6.62, -7.14, 36.31], [-7.96, -4.87, 34.69], [-5.34, -4.88, 32.69], [-6.68, -7.14, 30.72], [-8.01, -4.87, 29.06], [-5.24, -9.39, 56.32], [-2.6, -0.36, 54.7], [-7.94, -9.39, 52.7], [-5.31, -9.39, 50.75], [-2.66, -0.36, 49.13], [-7.95, -9.39, 46.29], [-5.3, -0.36, 44.67], [-2.64, -0.36, 42.72], [-7.98, -9.39, 40.77], [-5.33, -0.36, 39.15], [-2.63, -0.36, 36.31], [-7.96, -9.39, 34.69], [-5.34, -9.39, 32.7], [-2.68, -0.35, 30.73], [-8.02, -9.42, 29.07]], "largest_force_eV_per_A": 0.021}, "notes_on_the_results": {"warnings": ["Spin–orbit coupling may close or invert Bi₂Te₃'s gap, so its edges may be out by a few tenths of an eV.", "The comparison with measurements had no search of the whole zone, and took every spin–orbit shift from r²SCAN, so it doesn't test how the edges of Bi₂Te₃ are found here."]}, "run_times": ["structure search with the learned potential PET-MAD and D3 (155 atoms): 280 s on 16 vCPUs (AMD EPYC).", "r²SCAN+rVV10 potentials and edges of a bulk crystal in our DFT code, 2 runs (2 to 5 atoms): 4 to 7 s each on 16 vCPUs (AMD EPYC).", "HSE06 band edges of a bulk crystal in our DFT code, 2 runs (2 to 5 atoms): 6 to 10 s each on 16 vCPUs (AMD EPYC, Intel Xeon).", "r²SCAN+rVV10 relaxation of a slab in our DFT code, 3 runs (75 to 155 atoms): 43 to 369 s each on 16 vCPUs (AMD EPYC).", "r²SCAN+rVV10 single point of a slab in our DFT code, 3 runs (75 to 155 atoms): 54 to 469 s each on 16 vCPUs (AMD EPYC, Intel Xeon).", "HSE06 band edges of BeTe, at listed points and over the zone, in our DFT code (2 atoms): 6 s on 16 vCPUs (Intel Xeon).", "HSE06 band edges of Bi₂Te₃, at listed points and over the zone, in our DFT code (5 atoms): 14 s on 16 vCPUs (AMD EPYC).", "HSE06 band edges of Bi₂Te₃ over the zone, without and with spin–orbit coupling, each started from r²SCAN, in our DFT code (5 atoms): 174 s on 16 vCPUs (Intel Xeon)."]}